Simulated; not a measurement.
{"material": "P6/mmm NbAu₂(10-10) on Pnma SnSe(100)", "family": "metals on semiconductors and insulators", "design": {"substrate": "SnSe", "film": "NbAu2", "fit": 1}, "method": "One abrupt interface between two stoichiometric slabs in vacuum, at 0 K, with the film strained to the substrate. Each crystal was relaxed beforehand in r²SCAN+rVV10 in VASP. The learned potential PET-MAD ranked its faces and endings, and with D3 chose the arrangement, and but for a ferromagnet set the film's thinning and inner displacements and each slab's far face, which DFT holds as they are. r²SCAN+rVV10 in our DFT code (PAW, 480 eV, dipole correction) relaxed up to 6 Å on each side of the interface, and the same atoms of each slab alone, for up to three pairs of endings. The values are those of the pair with the highest work of separation less what its two cuts cost in the potential. Band edges are those of the unstrained bulk crystals in HSE06, plus any spin–orbit shift from r²SCAN in VASP, lined up by the atoms' potentials in each slab's middle, and followed to the interface along any field there.", "check_against_measurements": {"summary": "The barriers were compared with published measurements on 249 pairs, whatever face was measured and with a pair's two barriers related by its measured gap, and were 0.45 eV off for electrons and 0.53 for holes (root mean square), with the largest misses on wide gaps. Their differences between two substrates under one metal beat predicting none, though for electrons only narrowly without the gaps of over 5 eV, but those between two metals on one substrate didn't: they were 0.44 eV off against 0.38, though 70% of those measured at 0.2 eV or more had the right sign. The works were compared with those of 62 pairs, mostly from liquid drops on ceramics or glass and then raised by 28% (the median by which the solid metals' calculated surface energies exceed their liquids' measured surface tensions), and were 0.76 J/m² too high on average, most of all on nitrides, SiC and diamond, and their differences were worse than predicting none (1.04 against 0.54 J/m²). The dipole is unchecked. Where two metals' barriers were calculated to differ by 0.65 eV or more, the measured difference was typically a third of that, so a ranking of metals is the calculation's, and may not hold in real contacts. The 25 electron barriers that were calculated at 0.6 eV or less, with 1.5 eV or more for holes, were 0.5 eV too low on average. About a fifth of the library was added after this comparison: most of its magnets, ordered alloys and semimetals, every crystal of over 24 atoms, and those with Pr, Nd or a noble gas. Eleven electron barriers with those metals, seven of them Cr's, were then 0.77 eV off, or 0.43 without Cr on BN, which was 2.2 eV too low. Three more were stopped unfinished.", "properties": {"electron barrier": {"bar": "missed, with an error in a change of substrate of 0.63 eV, against a bar of 0.40 and 1.31 for predicting no change", "least_change_taken_as_resolved": "0.65 eV"}, "hole barrier": {"bar": "missed, with an error in a change of substrate of 0.80 eV, against a bar of 0.40 and 1.71 for predicting no change", "least_change_taken_as_resolved": "0.8 eV"}}, "failed": {"a barrier's change between two metals on one substrate": "an error of 0.44 eV, against a bar of 0.40 and 0.38 for predicting no change", "work of separation": "an error in a change of 1.04 J/m², against a bar of 0.45 and 0.54 for predicting no change"}}, "known_limit": "Against measurements of liquid metals on crystals with a gap, this method's works of separation did worse than predicting no change. They are those of ideal, clean faces, and can be many times the measured ones, above all on diamond, SiC and nitrides. Where a line on other endings gives only their values, their warnings weren't printed. Such an ending may have a field, charge in its bands, next to no gap or rearranged atoms, as about half of those in a test of junctions did.", "warnings": ["Nothing tests whether the two crystals would react, or whether this interface could be grown. Other faces, endings or oxygen contents can give very different values."], "caution": "Some of these results are doubtful; see the notes after them.", "substrate": {"formula": "SnSe", "space_group": "Pnma", "lattice_lengths_A": [11.486, 4.112, 4.608], "face": "(100)", "cells_in_the_ending": 1, "outer_planes_before_relaxing": "Sn, Se at 0.3 Å, Se at 2.7 Å", "hse06_gap_eV": 0.98, "spin_orbit_coupling_included": true, "bare_ionisation_energy_eV": 4.73, "bare_electron_affinity_eV": 3.74}, "film": {"formula": "NbAu2", "space_group": "P6/mmm", "lattice_lengths_A": [4.65, 4.65, 2.733], "face": "(10-10)", "cells_in_the_ending": 1, "outer_planes_before_relaxing": "Nb, Au at 1.3 Å, Au at 2.7 Å", "bare_work_function_eV": 4.06}, "fit": "3 cells of NbAu₂(10-10) on 2 of SnSe(100), with [1-210] along [001], in 37.9 Å² and 59 atoms; the film is strained by +0.3% and −0.9% in the plane and +0.6% along its normal", "values": {"electron_barrier_eV": -0.17, "hole_barrier_eV": 1.15, "work_of_separation_J_per_m2": 2.24, "shortest_distance_across_A": 2.54, "interface_dipole_eV": 0.48}, "standard_errors": {"electron_barrier_eV": 0.2, "hole_barrier_eV": 0.2}, "definitions": {"electron_barrier_eV": "The substrate's conduction edge less the Fermi level.", "hole_barrier_eV": "The Fermi level less the substrate's valence edge.", "work_of_separation_J_per_m2": "The energy to part the interface into two relaxed slabs, with the film still strained.", "shortest_distance_across_A": "The shortest distance between an atom of the substrate and one of the film.", "interface_dipole_eV": "How far joining raises the film's levels against the substrate's, from where a common vacuum level puts them.", "standard_errors": "Rough allowances for tied endings, a field in a slab or charge in r²SCAN's bands. They aren't statistical, and leave out the method's own error."}, "search": ["the learned potential PET-MAD, with D3's dispersion, relaxed 30 placings of 3 pairs of endings, and has a work of separation of 2.48 J/m² for this one", "SnSe ends, before relaxing and in one cell of its face, in Sn, Se at 0.3 Å, Se at 2.7 Å", "NbAu₂ ends, before relaxing and in one cell of its face, in Nb, Au at 1.3 Å, Au at 2.7 Å"], "other_endings": ["in the same DFT with NbAu₂ ending in Au, Nb at 1.3 Å, Au at 2.7 Å, which ranks 0.69 J/m² behind: electron barrier 0.30 eV, hole barrier 0.68 eV, dipole +1.39 eV and work of separation 1.31 J/m²", "in the same DFT with NbAu₂ ending in Au, Au at 1.3 Å, Nb at 2.7 Å, which ranks 1.13 J/m² behind: electron barrier 0.15 eV, hole barrier 0.83 eV, dipole +0.20 eV and work of separation 1.02 J/m²"], "bonding": "shortest distance across 2.54 Å (Nb–Se, the film's atom first); contacts within 1.17 times their covalent radii and 0.7 Å of both atoms' shortest: Nb–Se 10.6 per nm² at 2.54–2.79 Å, Au–Sn 2.6 per nm² at 2.76 Å, Nb–Sn 15.8 per nm² at 2.81–3.09 Å", "structure": {"cell_A": [[0.0, 4.608, 0.0], [-8.224, 0.0, 0.0], [0.0, 0.0, 46.08]], "symbols": "Sn Se Se Sn Sn Se Se Sn Sn Se Se Sn Sn Se Se Sn Sn Se Se Sn Sn Se Se Sn Sn Se Se Sn Sn Se Se Sn Au Au Nb Au Au Nb Au Au Nb Au Au Nb Au Au Nb Au Au Nb Au Au Nb Au Au Nb Au Au Nb", "substrate_atoms": 32, "positions_from_the_learned_potential_A": [[-1.04, 4.13, 6.63], [-3.1, 2.27, 6.93], [-1.05, 4.58, 9.33], [-3.1, 1.81, 9.63], [-1.03, 2.87, 12.39], [-3.08, 0.09, 12.73], [-1.03, 2.39, 15.12], [-3.08, 0.56, 15.45], [-1.03, 4.04, 18.14], [-3.08, 2.22, 18.47], [-1.03, 4.52, 20.86], [-3.08, 1.74, 21.2], [-1.1, 3.08, 23.65], [-3.08, 0.19, 24.41], [-0.72, 2.29, 26.59], [-3.08, 0.26, 27.46], [-5.16, 4.13, 6.63], [-7.21, 2.27, 6.93], [-5.16, 4.58, 9.33], [-7.21, 1.81, 9.63], [-5.14, 2.87, 12.39], [-7.2, 0.09, 12.73], [-5.14, 2.39, 15.12], [-7.2, 0.56, 15.45], [-5.14, 4.04, 18.14], [-7.2, 2.22, 18.47], [-5.14, 4.52, 20.86], [-7.2, 1.74, 21.2], [-5.05, 3.08, 23.64], [-7.19, 0.18, 24.03], [-5.42, 2.28, 26.59], [-7.18, 0.19, 26.73], [-5.81, 2.63, 39.45], [-5.82, 0.33, 38.07], [-4.45, 2.64, 36.78], [-5.82, 0.33, 35.39], [-5.82, 2.63, 34.09], [-4.47, 0.33, 32.75], [-5.83, 2.64, 31.36], [-5.82, 0.34, 29.8], [-4.38, 2.62, 28.88], [-0.33, 2.63, 39.45], [-0.33, 0.33, 38.07], [-7.19, 2.64, 36.78], [-0.34, 0.33, 35.39], [-0.34, 2.63, 34.09], [-7.19, 0.33, 32.71], [-0.32, 2.64, 31.35], [-0.33, 0.34, 29.79], [-7.19, 2.72, 28.66], [-3.07, 2.63, 39.45], [-3.07, 0.33, 38.07], [-1.7, 2.64, 36.78], [-3.08, 0.33, 35.39], [-3.08, 2.63, 34.09], [-1.69, 0.33, 32.76], [-3.07, 2.63, 31.49], [-3.07, 0.33, 30.19], [-1.77, 2.62, 28.88]], "relaxed_positions_A": [[-1.04, 4.13, 6.63], [-3.1, 2.27, 6.93], [-1.05, 4.58, 9.33], [-3.1, 1.81, 9.63], [-1.03, 2.87, 12.39], [-3.08, 0.09, 12.73], [-1.03, 2.39, 15.12], [-3.08, 0.56, 15.45], [-1.03, 4.04, 18.14], [-3.08, 2.22, 18.47], [-1.03, 4.52, 20.86], [-3.08, 1.74, 21.2], [-1.08, 3.05, 23.71], [-3.08, 0.16, 24.37], [-0.77, 2.26, 26.57], [-3.08, 0.25, 27.41], [-5.16, 4.13, 6.63], [-7.21, 2.27, 6.93], [-5.16, 4.58, 9.33], [-7.21, 1.81, 9.63], [-5.14, 2.87, 12.39], [-7.2, 0.09, 12.73], [-5.14, 2.39, 15.12], [-7.2, 0.56, 15.45], [-5.14, 4.04, 18.14], [-7.2, 2.22, 18.47], [-5.14, 4.52, 20.86], [-7.2, 1.74, 21.2], [-5.08, 3.05, 23.71], [-7.19, 0.16, 24.07], [-5.39, 2.26, 26.57], [-7.19, 0.23, 26.86], [-5.81, 2.62, 39.47], [-5.81, 0.31, 38.09], [-4.44, 2.62, 36.8], [-5.82, 0.31, 35.41], [-5.82, 2.61, 34.1], [-4.46, 0.31, 32.75], [-5.83, 2.64, 31.38], [-5.82, 0.34, 29.83], [-4.38, 2.64, 28.87], [-0.32, 2.62, 39.47], [-0.33, 0.31, 38.09], [-7.18, 2.62, 36.8], [-0.34, 0.31, 35.41], [-0.33, 2.61, 34.1], [-7.19, 0.31, 32.69], [-0.33, 2.64, 31.38], [-0.33, 0.34, 29.83], [-7.19, 2.68, 28.65], [-3.07, 2.62, 39.47], [-3.07, 0.31, 38.09], [-1.7, 2.62, 36.8], [-3.08, 0.31, 35.41], [-3.08, 2.61, 34.1], [-1.69, 0.31, 32.75], [-3.08, 2.61, 31.5], [-3.08, 0.31, 30.17], [-1.78, 2.64, 28.87]], "largest_force_eV_per_A": 0.063}, "notes_on_the_results": {"warnings": ["The Fermi level has reached r²SCAN's own conduction band, whose carriers hold it back, so the barriers are less sure. The edges are read just behind the relaxed atoms.", "A negative barrier's size isn't reliable, since the edges were corrected after the charge had settled, and the k-mesh misses the band's extremum. It means that there is little or no barrier, and that the other is about the gap."]}, "run_times": ["structure search with the learned potential PET-MAD and D3 (59 atoms): 88 s on 16 vCPUs (AMD EPYC).", "r²SCAN+rVV10 potentials and edges of a bulk crystal in our DFT code (8 atoms): 18 s on 16 vCPUs (AMD EPYC).", "HSE06 band edges of a bulk crystal in our DFT code (8 atoms): 15 s on 16 vCPUs (AMD EPYC).", "r²SCAN+rVV10 relaxation of a slab in our DFT code, 7 runs (27 to 59 atoms): 24 to 241 s each on 16 vCPUs (AMD EPYC, Intel Xeon).", "r²SCAN+rVV10 single point of a slab in our DFT code, 7 runs (27 to 59 atoms): 13 to 144 s each on 16 vCPUs (AMD EPYC)."]}